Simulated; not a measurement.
{"material": "P4₂/mnm MgH₂(100) on Fm-3m PbS(100)", "family": "junctions of semiconductors and insulators", "design": {"substrate": "PbS", "film": "MgH2", "fit": 1}, "method": "One abrupt interface between two stoichiometric slabs in vacuum, at 0 K, with the film strained to the substrate. Indices are on the axes of each space group's standard setting. Each crystal was relaxed beforehand in r²SCAN+rVV10 in VASP. The learned potential PET-MAD ranked its faces and endings, and with D3 chose the arrangement, and but for magnetic metals and some other magnets set the film's thinning and inner displacements and each slab's far face, which DFT holds as they are. r²SCAN+rVV10 in our DFT code (PAW, 480 eV, dipole correction) relaxed up to 6 Å on each side of the interface, and the same atoms of each slab alone, for up to three pairs of endings. The values are those of the pair with the highest work of separation less the cost of its two cuts, which is the potential's less what the bare slabs gain in DFT. Band edges are those of the unstrained bulk crystals in HSE06, plus any spin–orbit shift, lined up by the atoms' potentials in each slab's middle, and followed to the interface along any field there. The spin–orbit shifts of PbS are HSE06's own, on that build. They're how far the whole zone's edges move, against the mean potential, when the coupling is turned on.", "check_against_measurements": {"summary": "The valence offsets were compared with published measurements on 103 pairs, whatever face was measured, and the conduction offsets on 40, many of them derived from measured gaps. They were 0.91 and 0.93 eV off (root mean square). Half of the valence offsets were within 0.38 eV, but 19 missed by over 1 eV, and the worst by 3.9 eV. Sorted afterwards, those with a face that is said to be made neutral by a partly filled plane, or with a warning of a field, did no better than predicting no change, and those with a gap of over 6 eV were about 1.2 eV off. The work and the dipole are unchecked. About a fifth of the library was added after this comparison: most of its magnets, ordered alloys and semimetals, every crystal of over 24 atoms, and those with Pr, Nd or a noble gas.", "properties": {"valence offset": {"bar": "missed, with a mean error in a change of 0.92 eV, against a bar of 0.35 and 1.76 for predicting no change", "least_change_taken_as_resolved": "0.95 eV"}, "conduction offset": {"bar": "missed, with a mean error in a change of 0.70 eV, against a bar of 0.35 and 1.42 for predicting no change", "least_change_taken_as_resolved": "0.95 eV"}}}, "known_limit": "Our DFT code often warns that a k-mesh, which is shifted off Γ, lacks the crystal's symmetry. For 107 bulk crystals with that warning, the HSE06 gaps were within 0.1 eV of VASP's. Its effect on the slabs is untested.", "warnings": ["Nothing tests how far the two crystals would react in time, or whether this interface could be grown. Other faces, endings or oxygen contents can give very different values."], "caution": "Some of these results are doubtful; see the notes after them.", "substrate": {"formula": "PbS", "space_group": "Fm-3m", "lattice_lengths_A": [5.944, 5.944, 5.944], "face": "(100)", "cells_in_the_ending": 1, "outer_planes_before_relaxing": "PbS, PbS at 3.0 Å", "on_the_relaxed_bare_face": "each element's outermost atom lies at a depth of 0.0 Å for Pb and 0.0 Å for S", "hse06_gap_eV": 0.3, "r2scan_rvv10_gap_without_spin_orbit_coupling_eV": 0.59, "spin_orbit_coupling_included": true, "bare_ionisation_energy_eV": 4.4, "bare_electron_affinity_eV": 4.1}, "film": {"formula": "MgH2", "space_group": "P4_2/mnm", "lattice_lengths_A": [4.468, 4.468, 2.988], "face": "(100)", "cells_in_the_ending": 1, "outer_planes_before_relaxing": "H, Mg at 0.9 Å, H at 1.7 Å, H at 2.2 Å", "on_the_relaxed_bare_face": "each element's outermost atom lies at a depth of 0.0 Å for H and 1.0 Å for Mg", "note": "The lattice lengths are the unstrained crystal's, and the bare levels the strained film's.", "hse06_gap_eV": 4.86, "r2scan_rvv10_gap_without_spin_orbit_coupling_eV": 4.37, "spin_orbit_coupling_included": false, "bare_ionisation_energy_eV": 7.34, "bare_electron_affinity_eV": 2.48}, "fit": "4 cells of MgH₂(100) on 3 of PbS(100), with [001] along [001], in 53.0 Å² and 156 atoms; the film is strained by −0.2% and −0.5% in the plane and +0.5% along its normal", "values": {"valence_offset_eV": -2.31, "conduction_offset_eV": 2.25, "work_of_separation_J_per_m2": 0.33, "shortest_distance_across_A": 2.58, "interface_dipole_eV": 0.63, "alignment": "straddling (type I), with the lower conduction edge in PbS and the higher valence edge in PbS"}, "standard_errors": {}, "definitions": {"valence_offset_eV": "The film's valence edge less the substrate's.", "conduction_offset_eV": "The film's conduction edge less the substrate's.", "work_of_separation_J_per_m2": "The energy to part the interface into two relaxed slabs, with the film still strained.", "shortest_distance_across_A": "The shortest distance between an atom of the substrate and one of the film.", "interface_dipole_eV": "How far joining raises the film's levels against the substrate's, from where a common vacuum level puts them."}, "search": ["the learned potential PET-MAD, with D3's dispersion, relaxed 32 placings, and has a work of separation of 0.37 J/m² for this one", "PbS ends, before relaxing and in one cell of its face, in PbS, PbS at 3.0 Å", "MgH₂ ends, before relaxing and in one cell of its face, in H, Mg at 0.9 Å, H at 1.7 Å, H at 2.2 Å"], "other_endings": [], "bonding": "shortest distance across 2.58 Å (H–Pb, the film's atom first); contacts within 1.17 times their covalent radii and 0.7 Å of both atoms' shortest: Mg–S 1.9 per nm² at 2.77 Å", "structure": {"cell_A": [[4.203, 4.203, 0.0], [-8.407, 4.203, 0.0], [0.0, 0.0, 56.0]], "symbols": "Pb S Pb S Pb S Pb S Pb S Pb S Pb S Pb S Pb S Pb S Pb S Pb S Pb S Pb S Pb S Pb S Pb S Pb S Pb S Pb S Pb S Pb S Pb S Pb S H Mg H H Mg H H Mg H H Mg H H Mg H H Mg H H Mg H H Mg H H Mg H H Mg H H Mg H H Mg H H Mg H H Mg H H Mg H H Mg H H Mg H H Mg H H Mg H H Mg H H Mg H H Mg H H Mg H H Mg H H Mg H H Mg H H Mg H H Mg H H Mg H H Mg H H Mg H H Mg H H Mg H H Mg H H Mg H H Mg H", "substrate_atoms": 48, "positions_from_the_learned_potential_A": [[-2.1, 6.31, 6.63], [-4.2, 4.21, 6.68], [-4.2, 4.2, 9.45], [-2.1, 6.3, 9.41], [-2.1, 6.3, 12.56], [-4.2, 4.2, 12.56], [-4.2, 4.2, 15.54], [-2.1, 6.3, 15.54], [-2.1, 6.3, 18.51], [-4.2, 4.2, 18.51], [-4.2, 4.2, 21.48], [-2.1, 6.3, 21.48], [-2.12, 6.3, 24.55], [-4.21, 4.19, 24.66], [-4.35, 4.21, 27.41], [-2.06, 6.33, 27.4], [-6.3, 6.31, 6.63], [0.01, 0.01, 6.68], [-4.2, 8.4, 9.45], [-6.3, 6.3, 9.41], [2.1, 2.1, 12.56], [0.0, 0.0, 12.56], [-0.0, 0.0, 15.54], [2.1, 2.1, 15.54], [2.1, 2.1, 18.51], [-0.0, 0.0, 18.51], [-0.0, 0.0, 21.48], [-6.3, 6.3, 21.48], [2.07, 2.13, 24.55], [-8.4, 4.21, 24.57], [-4.26, 8.32, 27.44], [2.13, 2.18, 27.26], [-2.1, 2.1, 6.63], [0.01, 4.21, 6.68], [0.0, 4.2, 9.45], [-2.1, 2.1, 9.41], [-2.1, 2.1, 12.56], [-0.0, 4.2, 12.56], [-0.0, 4.2, 15.54], [-2.1, 2.1, 15.54], [-2.1, 2.1, 18.51], [-0.0, 4.2, 18.51], [-0.0, 4.2, 21.48], [-2.1, 2.1, 21.48], [-2.08, 2.08, 24.56], [-0.01, 4.23, 24.55], [-0.12, 4.23, 27.44], [-2.0, 2.1, 27.38], [1.89, 4.71, 49.37], [-1.66, 1.96, 48.4], [-4.55, 6.95, 47.59], [-0.84, 1.14, 46.93], [2.99, 3.61, 46.13], [-7.94, 4.04, 45.26], [2.05, 4.55, 44.73], [-1.74, 2.04, 43.9], [-4.47, 6.87, 43.03], [-0.79, 1.09, 42.51], [2.99, 3.61, 41.65], [-7.94, 4.03, 40.8], [2.04, 4.56, 40.27], [-1.74, 2.04, 39.41], [-4.47, 6.87, 38.55], [-0.79, 1.09, 38.02], [2.99, 3.61, 37.16], [-7.94, 4.03, 36.31], [2.04, 4.56, 35.78], [-1.74, 2.03, 34.95], [-4.5, 6.9, 34.09], [-0.82, 1.11, 33.51], [3.01, 3.63, 32.66], [-7.84, 3.94, 31.87], [2.18, 4.48, 31.11], [-1.95, 2.19, 30.25], [-4.32, 6.78, 29.61], [-3.36, 5.76, 49.37], [-2.71, 7.22, 48.4], [-1.4, 3.79, 47.59], [-1.89, 6.39, 46.93], [-2.26, 4.66, 46.13], [-0.59, 5.09, 45.26], [-3.2, 5.6, 44.73], [-2.79, 7.29, 43.9], [-1.31, 3.72, 43.03], [-1.84, 6.35, 42.51], [-2.26, 4.66, 41.65], [-0.58, 5.08, 40.8], [-3.21, 5.61, 40.27], [-2.79, 7.29, 39.41], [-1.31, 3.72, 38.55], [-1.84, 6.35, 38.02], [-2.26, 4.66, 37.16], [-0.58, 5.08, 36.31], [-3.21, 5.61, 35.78], [-2.8, 7.3, 34.93], [-1.35, 3.72, 34.15], [-1.87, 6.36, 33.55], [-2.27, 4.64, 32.77], [-0.53, 5.0, 32.1], [-3.09, 5.47, 31.24], [-2.68, 7.2, 30.45], [-1.24, 3.84, 29.68], [-0.21, 2.61, 49.37], [0.44, 4.06, 48.4], [-6.65, 4.85, 47.59], [1.26, 3.24, 46.93], [0.89, 1.51, 46.13], [-5.84, 6.14, 45.26], [-0.05, 2.45, 44.73], [0.36, 4.14, 43.9], [-6.57, 4.77, 43.03], [1.31, 3.2, 42.51], [0.89, 1.51, 41.65], [-5.84, 6.13, 40.8], [-0.06, 2.46, 40.27], [0.36, 4.14, 39.41], [-6.57, 4.77, 38.55], [1.31, 3.2, 38.02], [0.89, 1.51, 37.16], [-5.84, 6.13, 36.31], [-0.06, 2.46, 35.78], [0.36, 4.14, 34.93], [-6.6, 4.8, 34.1], [1.25, 3.25, 33.44], [0.87, 1.5, 32.67], [-5.81, 6.11, 31.93], [0.01, 2.3, 31.12], [0.31, 4.17, 30.72], [-6.31, 4.53, 29.54], [-5.46, 3.66, 49.37], [-4.82, 5.11, 48.4], [0.7, 5.9, 47.59], [-3.99, 4.29, 46.93], [-4.37, 2.56, 46.13], [-2.69, 2.99, 45.26], [-5.31, 3.5, 44.73], [-4.89, 5.19, 43.9], [0.79, 5.82, 43.03], [-3.95, 4.25, 42.51], [-4.37, 2.56, 41.65], [-2.69, 2.98, 40.8], [-5.32, 3.51, 40.27], [-4.89, 5.19, 39.41], [0.79, 5.82, 38.55], [-3.95, 4.25, 38.02], [-4.37, 2.56, 37.16], [-2.69, 2.98, 36.31], [-5.32, 3.51, 35.78], [-4.9, 5.2, 34.94], [0.78, 5.84, 34.14], [-3.97, 4.26, 33.55], [-4.35, 2.55, 32.76], [-2.61, 2.91, 31.91], [-5.19, 3.42, 31.32], [-4.95, 5.27, 30.57], [0.56, 5.77, 29.77]], "relaxed_positions_A": [[-2.1, 6.31, 6.63], [-4.2, 4.21, 6.68], [-4.2, 4.2, 9.45], [-2.1, 6.3, 9.41], [-2.1, 6.3, 12.56], [-4.2, 4.2, 12.56], [-4.2, 4.2, 15.54], [-2.1, 6.3, 15.54], [-2.1, 6.3, 18.51], [-4.2, 4.2, 18.51], [-4.2, 4.2, 21.48], [-2.1, 6.3, 21.48], [-2.11, 6.3, 24.53], [-4.19, 4.18, 24.66], [-4.37, 4.22, 27.41], [-2.02, 6.31, 27.4], [-6.3, 6.31, 6.63], [0.01, 0.01, 6.68], [-4.2, 8.4, 9.45], [-6.3, 6.3, 9.41], [2.1, 2.1, 12.56], [0.0, 0.0, 12.56], [0.0, 0.0, 15.54], [2.1, 2.1, 15.54], [2.1, 2.1, 18.51], [0.0, 0.0, 18.51], [0.0, 0.0, 21.48], [-6.3, 6.3, 21.48], [2.08, 2.11, 24.51], [-8.39, 4.19, 24.55], [-4.27, 8.3, 27.42], [2.13, 2.13, 27.24], [-2.1, 2.1, 6.63], [0.01, 4.21, 6.68], [0.0, 4.2, 9.45], [-2.1, 2.1, 9.41], [-2.1, 2.1, 12.56], [0.0, 4.2, 12.56], [0.0, 4.2, 15.54], [-2.1, 2.1, 15.54], [-2.1, 2.1, 18.51], [0.0, 4.2, 18.51], [0.0, 4.2, 21.48], [-2.1, 2.1, 21.48], [-2.08, 2.08, 24.55], [-0.01, 4.21, 24.54], [-0.1, 4.24, 27.41], [-1.96, 2.05, 27.42], [1.89, 4.71, 49.41], [-1.66, 1.96, 48.45], [-4.55, 6.95, 47.63], [-0.84, 1.13, 46.97], [2.99, 3.61, 46.17], [-7.95, 4.04, 45.31], [2.05, 4.55, 44.77], [-1.74, 2.03, 43.94], [-4.47, 6.87, 43.08], [-0.79, 1.09, 42.55], [2.99, 3.61, 41.7], [-7.94, 4.03, 40.84], [2.04, 4.56, 40.31], [-1.74, 2.03, 39.45], [-4.47, 6.87, 38.59], [-0.79, 1.09, 38.06], [2.99, 3.61, 37.21], [-7.94, 4.03, 36.35], [2.04, 4.56, 35.82], [-1.73, 2.03, 34.97], [-4.5, 6.89, 34.09], [-0.81, 1.1, 33.51], [3.01, 3.63, 32.64], [-7.86, 3.96, 31.82], [2.15, 4.5, 31.08], [-1.97, 2.21, 30.18], [-4.32, 6.75, 29.58], [-3.36, 5.76, 49.41], [-2.72, 7.21, 48.45], [-1.4, 3.79, 47.63], [-1.89, 6.39, 46.97], [-2.27, 4.66, 46.17], [-0.59, 5.09, 45.31], [-3.2, 5.6, 44.77], [-2.79, 7.29, 43.94], [-1.32, 3.72, 43.08], [-1.84, 6.35, 42.55], [-2.27, 4.66, 41.7], [-0.59, 5.08, 40.84], [-3.22, 5.61, 40.31], [-2.79, 7.29, 39.45], [-1.32, 3.72, 38.59], [-1.84, 6.35, 38.06], [-2.27, 4.66, 37.21], [-0.59, 5.08, 36.35], [-3.22, 5.61, 35.82], [-2.8, 7.3, 34.95], [-1.33, 3.71, 34.15], [-1.85, 6.34, 33.6], [-2.27, 4.64, 32.77], [-0.54, 5.02, 32.1], [-3.1, 5.48, 31.27], [-2.67, 7.19, 30.39], [-1.29, 3.89, 29.68], [-0.21, 2.61, 49.41], [0.44, 4.06, 48.45], [-6.65, 4.84, 47.63], [1.26, 3.24, 46.97], [0.89, 1.51, 46.17], [-5.84, 6.14, 45.31], [-0.05, 2.45, 44.77], [0.36, 4.14, 43.94], [-6.57, 4.77, 43.08], [1.31, 3.19, 42.55], [0.89, 1.51, 41.7], [-5.84, 6.13, 40.84], [-0.06, 2.46, 40.31], [0.36, 4.14, 39.45], [-6.57, 4.77, 38.59], [1.31, 3.19, 38.06], [0.89, 1.51, 37.21], [-5.84, 6.13, 36.35], [-0.06, 2.46, 35.82], [0.36, 4.13, 34.96], [-6.59, 4.79, 34.09], [1.27, 3.23, 33.46], [0.87, 1.5, 32.65], [-5.82, 6.12, 31.9], [-0.0, 2.33, 31.1], [0.27, 4.2, 30.69], [-6.27, 4.51, 29.49], [-5.47, 3.66, 49.41], [-4.82, 5.11, 48.45], [0.7, 5.9, 47.63], [-3.99, 4.29, 46.97], [-4.37, 2.56, 46.17], [-2.69, 2.99, 45.31], [-5.31, 3.5, 44.77], [-4.89, 5.19, 43.94], [0.79, 5.82, 43.08], [-3.95, 4.25, 42.55], [-4.37, 2.56, 41.7], [-2.69, 2.98, 40.84], [-5.32, 3.51, 40.31], [-4.89, 5.19, 39.45], [0.79, 5.82, 38.59], [-3.95, 4.25, 38.06], [-4.37, 2.56, 37.21], [-2.69, 2.98, 36.35], [-5.32, 3.51, 35.82], [-4.91, 5.2, 34.96], [0.79, 5.83, 34.15], [-3.95, 4.25, 33.59], [-4.35, 2.56, 32.76], [-2.62, 2.92, 31.91], [-5.22, 3.44, 31.35], [-4.92, 5.24, 30.57], [0.49, 5.84, 29.79]], "largest_force_eV_per_A": 0.027}, "notes_on_the_results": {"warnings": ["Spin–orbit coupling may close or invert PbS's gap, so its edges may be out by a few tenths of an eV.", "The comparison with measurements had no search of the whole zone, and took every spin–orbit shift from r²SCAN, so it doesn't test how the edges of PbS are found here."]}, "run_times": ["structure search with the learned potential PET-MAD and D3 (156 atoms): 421 s on 16 vCPUs (AMD EPYC).", "r²SCAN+rVV10 potentials and edges of a bulk crystal in our DFT code, 2 runs (2 to 6 atoms): 4 to 5 s each on 16 vCPUs (AMD EPYC).", "HSE06 band edges of a bulk crystal in our DFT code, 2 runs (2 to 6 atoms): 4 to 8 s each on 16 vCPUs (AMD EPYC).", "r²SCAN+rVV10 relaxation of a slab in our DFT code, 3 runs (48 to 156 atoms): 27 to 328 s each on 16 vCPUs (AMD EPYC, Intel Xeon).", "r²SCAN+rVV10 single point of a slab in our DFT code, 3 runs (48 to 156 atoms): 19 to 129 s each on 16 vCPUs (AMD EPYC, Intel Xeon).", "HSE06 band edges of PbS, at listed points and over the zone, in our DFT code (2 atoms): 9 s on 16 vCPUs (AMD EPYC).", "HSE06 band edges of PbS over the zone, without and with spin–orbit coupling, each started from r²SCAN, in our DFT code (2 atoms): 54 s on 16 vCPUs (Intel Xeon).", "HSE06 band edges of MgH₂, at listed points and over the zone, in our DFT code (6 atoms): 6 s on 16 vCPUs (AMD EPYC)."]}